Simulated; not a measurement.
{"material": "Pm-3m VIr₃(110) on Pnma GdScO₃(100)", "family": "metals on semiconductors and insulators", "design": {"substrate": "GdScO3", "film": "VIr3", "fit": 1}, "method": "One abrupt interface between two stoichiometric slabs in vacuum, at 0 K, with the film strained to the substrate. Indices are on the axes of each space group's standard setting. Each crystal was relaxed beforehand in r²SCAN+rVV10 in VASP. The learned potential PET-MAD ranked its faces and endings, and with D3 chose the arrangement, and but for magnetic metals and some other magnets set the film's thinning and inner displacements and each slab's far face, which DFT holds as they are. r²SCAN+rVV10 in our DFT code (PAW, 480 eV, dipole correction) relaxed up to 6 Å on each side of the interface, and the same atoms of each slab alone, for up to three pairs of endings. The values are those of the pair with the highest work of separation less the cost of its two cuts, which is the potential's less what the bare slabs gain in DFT. Band edges are those of the unstrained bulk crystals in HSE06, plus any spin–orbit shift from r²SCAN in VASP, lined up by the atoms' potentials in each slab's middle, and followed to the interface along any field there.", "check_against_measurements": {"summary": "The barriers were compared with published measurements on 249 pairs, whatever face was measured and with a pair's two barriers related by its measured gap, and were 0.45 eV off for electrons and 0.53 for holes (root mean square), with the largest misses on wide gaps. Their differences between two substrates under one metal beat predicting none, though for electrons only narrowly without the gaps of over 5 eV, but those between two metals on one substrate didn't: they were 0.44 eV off against 0.38, though 70% of those measured at 0.2 eV or more had the right sign. The works were compared with those of 62 pairs, mostly from liquid drops on ceramics or glass and then raised by 28% (the median by which the solid metals' calculated surface energies exceed their liquids' measured surface tensions), and were 0.76 J/m² too high on average, most of all on nitrides, SiC and diamond, and their differences were worse than predicting none (1.04 against 0.54 J/m²). The dipole is unchecked. Where two metals' barriers were calculated to differ by 0.65 eV or more, the measured difference was typically a third of that, so a ranking of metals is the calculation's, and may not hold in real contacts. The 25 electron barriers that were calculated at 0.6 eV or less, with 1.5 eV or more for holes, were 0.5 eV too low on average. About a fifth of the library was added after this comparison: most of its magnets, ordered alloys and semimetals, every crystal of over 24 atoms, and those with Pr, Nd or a noble gas. Eleven electron barriers with those metals, seven of them Cr's, were then 0.77 eV off, or 0.43 without Cr on BN, which was 2.2 eV too low. Three more were stopped unfinished.", "properties": {"electron barrier": {"bar": "missed, with an error in a change of substrate of 0.63 eV, against a bar of 0.40 and 1.31 for predicting no change", "least_change_taken_as_resolved": "0.65 eV"}, "hole barrier": {"bar": "missed, with an error in a change of substrate of 0.80 eV, against a bar of 0.40 and 1.71 for predicting no change", "least_change_taken_as_resolved": "0.8 eV"}}, "failed": {"a barrier's change between two metals on one substrate": "an error of 0.44 eV, against a bar of 0.40 and 0.38 for predicting no change", "work of separation": "an error in a change of 1.04 J/m², against a bar of 0.45 and 0.54 for predicting no change"}}, "known_limit": "Against measurements of liquid metals on crystals with a gap, this method's works of separation did worse than predicting no change. They are those of ideal, clean faces, and can be many times the measured ones, above all on diamond, SiC and nitrides. Where our DFT code holds a lanthanide's 4f shell in the core, it uses pslibrary's PAW files with an added f projector. That projector was set by agreement with VASP, so a repeat in VASP isn't wholly independent.", "warnings": ["The 4f electrons of Gd are held in the core, as for a trivalent atom, by pslibrary's PAW files with an added f projector that was set by agreement with VASP.", "Nothing tests how far the two crystals would react in time, or whether this interface could be grown. Other faces, endings or oxygen contents can give very different values."], "substrate": {"formula": "GdScO3", "space_group": "Pnma", "lattice_lengths_A": [5.74, 7.91, 5.451], "face": "(100)", "cells_in_the_ending": 1, "outer_planes_before_relaxing": "O₂, GdO at 0.8 Å, Sc₂O at 1.2 Å, Gd at 1.5 Å", "on_the_relaxed_bare_face": "each element's outermost atom lies at a depth of 0.0 Å for O, 0.7 Å for Gd and 0.9 Å for Sc", "hse06_gap_eV": 6.28, "r2scan_rvv10_gap_without_spin_orbit_coupling_eV": 5.03, "spin_orbit_coupling_included": true, "bare_ionisation_energy_eV": 7.05, "bare_electron_affinity_eV": 0.76}, "film": {"formula": "VIr3", "space_group": "Pm-3m", "lattice_lengths_A": [3.8, 3.8, 3.8], "face": "(110)", "cells_in_the_ending": 1, "outer_planes_before_relaxing": "VIr, Ir₂ at 1.3 Å, VIr at 2.7 Å", "on_the_relaxed_bare_face": "each element's outermost atom lies at a depth of 0.0 Å for Ir and 0.1 Å for V", "note": "The lattice lengths are the unstrained crystal's, and the bare levels the strained film's.", "bare_work_function_eV": 4.36}, "fit": "2 cells of VIr₃(110) on 1 of GdScO₃(100), with [1-10] along [001], in 43.1 Å² and 110 atoms; the film is strained by +4.1% and +1.5% in the plane and −1.1% along its normal", "values": {"electron_barrier_eV": 2.86, "hole_barrier_eV": 3.42, "work_of_separation_J_per_m2": 2.59, "shortest_distance_across_A": 1.81, "interface_dipole_eV": 0.74}, "standard_errors": {}, "definitions": {"electron_barrier_eV": "The substrate's conduction edge less the Fermi level.", "hole_barrier_eV": "The Fermi level less the substrate's valence edge.", "work_of_separation_J_per_m2": "The energy to part the interface into two relaxed slabs, with the film still strained.", "shortest_distance_across_A": "The shortest distance between an atom of the substrate and one of the film.", "interface_dipole_eV": "How far joining raises the film's levels against the substrate's, from where a common vacuum level puts them."}, "search": ["the learned potential PET-MAD, with D3's dispersion, relaxed 32 placings of 2 pairs of endings, and has a work of separation of 2.76 J/m² for this one", "GdScO₃ ends, before relaxing and in one cell of its face, in O₂, GdO at 0.8 Å, Sc₂O at 1.2 Å, Gd at 1.5 Å", "VIr₃ ends, before relaxing and in one cell of its face, in VIr, Ir₂ at 1.3 Å, VIr at 2.7 Å", "the potential has no spin, and was given Y in place of Gd"], "other_endings": ["in the same DFT with VIr₃ ending in Ir₂, VIr at 1.3 Å, Ir₂ at 2.7 Å, which ranks 0.56 J/m² behind: electron barrier 3.17 eV, hole barrier 3.11 eV, dipole +0.80 eV and work of separation 2.03 J/m², with a bare work function of 4.73 eV for VIr₃ and Ir–O nearest across (its joined cell's furthest atom, of O, moved 0.55 Å)"], "bonding": "shortest distance across 1.81 Å (V–O, the film's atom first); contacts within 1.17 times their covalent radii and 0.7 Å of both atoms' shortest: V–O 4.6 per nm² at 1.81 Å, Ir–Sc 4.6 per nm² at 2.89 Å, Ir–Gd 2.3 per nm² at 3.36 Å", "structure": {"cell_A": [[5.451, 0.0, 0.0], [0.0, 7.91, 0.0], [0.0, 0.0, 46.08]], "symbols": "O O Gd O Sc Sc O Gd O O O O Gd O Sc Sc O Gd O O O O Gd O Sc Sc O Gd O O O O Gd O Sc Sc O Gd O O O O Gd O Sc Sc O Gd O O O O Gd O Sc Sc O Gd O O O O Gd O Sc Sc O Gd O O Ir Ir V Ir Ir Ir V Ir Ir Ir V Ir Ir Ir V Ir Ir Ir V Ir Ir Ir V Ir Ir Ir V Ir Ir Ir V Ir Ir Ir V Ir Ir Ir V Ir", "substrate_atoms": 70, "positions_from_the_learned_potential_A": [[3.46, 3.82, 6.94], [3.46, 0.14, 6.94], [2.82, 5.93, 7.62], [0.58, 1.98, 7.38], [5.28, 0.12, 7.79], [5.28, 3.84, 7.79], [4.93, 5.93, 7.95], [2.66, 1.98, 7.93], [1.58, 4.5, 8.88], [1.58, 7.36, 8.88], [4.43, 3.44, 9.53], [4.43, 0.51, 9.53], [0.15, 5.93, 10.21], [2.0, 1.98, 10.2], [2.69, 0.02, 10.56], [2.69, 3.94, 10.56], [3.4, 5.93, 10.8], [5.34, 1.98, 10.95], [1.07, 4.5, 11.71], [1.07, 7.37, 11.71], [3.77, 3.44, 12.3], [3.77, 0.51, 12.3], [2.63, 5.93, 13.06], [0.68, 1.98, 13.12], [0.0, 0.0, 13.41], [0.0, 3.95, 13.41], [4.77, 5.93, 13.71], [2.83, 1.98, 13.77], [1.68, 4.47, 14.53], [1.68, 7.4, 14.53], [4.41, 3.44, 15.17], [4.41, 0.51, 15.17], [0.1, 5.93, 15.93], [2.05, 1.98, 15.99], [2.73, 0.0, 16.28], [2.73, 3.95, 16.28], [3.41, 5.93, 16.58], [5.35, 1.98, 16.64], [1.04, 4.47, 17.4], [1.04, 7.4, 17.4], [3.77, 3.44, 18.04], [3.77, 0.51, 18.04], [2.63, 5.93, 18.8], [0.68, 1.98, 18.86], [0.0, 0.0, 19.15], [0.0, 3.95, 19.15], [4.77, 5.93, 19.45], [2.83, 1.98, 19.51], [1.68, 4.47, 20.27], [1.68, 7.4, 20.27], [4.4, 3.42, 20.9], [4.4, 0.53, 20.9], [0.11, 5.93, 21.64], [2.04, 1.98, 21.7], [2.73, 0.01, 21.99], [2.73, 3.95, 21.99], [3.42, 5.93, 22.31], [5.35, 1.98, 22.35], [1.05, 4.48, 23.09], [1.05, 7.38, 23.09], [3.79, 3.42, 23.75], [3.79, 0.54, 23.75], [2.69, 5.93, 24.46], [0.63, 1.98, 24.51], [5.45, 7.86, 24.82], [5.45, 4.01, 24.82], [4.79, 5.93, 24.96], [2.73, 1.98, 25.15], [1.9, 4.18, 25.7], [1.9, 7.68, 25.69], [0.48, 5.94, 39.14], [3.08, 5.94, 39.14], [1.78, 3.96, 38.06], [4.5, 3.96, 37.9], [3.15, 5.94, 36.58], [0.4, 5.93, 36.58], [4.51, 3.96, 35.31], [1.78, 3.96, 35.26], [0.42, 5.94, 33.94], [3.14, 5.94, 33.94], [1.78, 3.96, 32.62], [4.5, 3.96, 32.62], [3.15, 5.94, 31.27], [0.41, 5.94, 31.27], [4.5, 3.93, 30.04], [1.78, 3.95, 30.04], [0.4, 5.93, 28.59], [3.13, 5.93, 28.57], [1.69, 4.04, 27.49], [4.49, 3.97, 27.5], [0.48, 1.98, 39.14], [3.08, 1.98, 39.14], [1.78, 0.01, 38.06], [4.5, 0.01, 37.9], [3.15, 1.98, 36.58], [0.4, 1.98, 36.58], [4.51, 0.0, 35.31], [1.78, 0.01, 35.26], [0.42, 1.98, 33.94], [3.14, 1.98, 33.94], [1.78, 0.0, 32.62], [4.5, 0.01, 32.62], [3.15, 1.98, 31.24], [0.41, 1.98, 31.25], [4.5, 0.03, 30.04], [1.78, 0.01, 30.03], [0.42, 1.97, 28.51], [3.09, 1.98, 28.46], [1.69, 7.83, 27.49], [4.49, 7.89, 27.5]], "relaxed_positions_A": [[3.46, 3.82, 6.94], [3.46, 0.14, 6.94], [2.82, 5.93, 7.62], [0.58, 1.98, 7.38], [5.28, 0.12, 7.79], [5.28, 3.84, 7.79], [4.93, 5.93, 7.95], [2.66, 1.98, 7.93], [1.58, 4.5, 8.88], [1.58, 7.36, 8.88], [4.43, 3.44, 9.53], [4.43, 0.51, 9.53], [0.15, 5.93, 10.21], [2.0, 1.98, 10.2], [2.69, 0.02, 10.56], [2.69, 3.94, 10.56], [3.4, 5.93, 10.8], [5.34, 1.98, 10.95], [1.07, 4.5, 11.71], [1.07, 7.37, 11.71], [3.77, 3.44, 12.3], [3.77, 0.51, 12.3], [2.63, 5.93, 13.06], [0.68, 1.98, 13.12], [0.0, 0.0, 13.41], [0.0, 3.95, 13.41], [4.77, 5.93, 13.71], [2.83, 1.98, 13.77], [1.68, 4.47, 14.53], [1.68, 7.4, 14.53], [4.41, 3.44, 15.17], [4.41, 0.51, 15.17], [0.1, 5.93, 15.93], [2.05, 1.98, 15.99], [2.73, 0.0, 16.28], [2.73, 3.95, 16.28], [3.41, 5.93, 16.58], [5.35, 1.98, 16.64], [1.04, 4.47, 17.4], [1.04, 7.4, 17.4], [3.77, 3.44, 18.04], [3.77, 0.51, 18.04], [2.63, 5.93, 18.8], [0.68, 1.98, 18.86], [0.0, 0.0, 19.15], [0.0, 3.95, 19.15], [4.77, 5.93, 19.45], [2.83, 1.98, 19.51], [1.68, 4.47, 20.27], [1.68, 7.4, 20.27], [4.41, 3.45, 20.9], [4.41, 0.51, 20.9], [0.1, 5.93, 21.67], [2.06, 1.98, 21.74], [2.73, 0.01, 22.0], [2.73, 3.95, 22.0], [3.38, 5.93, 22.29], [5.34, 1.98, 22.38], [1.06, 4.44, 23.12], [1.06, 7.42, 23.12], [3.8, 3.44, 23.76], [3.8, 0.52, 23.76], [2.68, 5.93, 24.48], [0.6, 1.98, 24.58], [5.46, 7.85, 24.86], [5.46, 4.01, 24.86], [4.83, 5.93, 24.92], [2.72, 1.98, 25.18], [1.9, 4.17, 25.73], [1.9, 7.7, 25.73], [0.49, 5.93, 39.19], [3.09, 5.93, 39.2], [1.8, 3.96, 38.11], [4.52, 3.96, 37.95], [3.16, 5.93, 36.64], [0.41, 5.93, 36.63], [4.52, 3.95, 35.37], [1.79, 3.96, 35.31], [0.43, 5.93, 34.0], [3.15, 5.93, 34.0], [1.79, 3.95, 32.67], [4.52, 3.96, 32.67], [3.16, 5.93, 31.34], [0.42, 5.93, 31.34], [4.51, 3.9, 30.1], [1.79, 3.94, 30.09], [0.44, 5.93, 28.65], [3.11, 5.93, 28.64], [1.75, 4.06, 27.53], [4.5, 3.98, 27.58], [0.49, 1.98, 39.19], [3.09, 1.98, 39.2], [1.8, 0.01, 38.11], [4.52, 0.0, 37.95], [3.16, 1.98, 36.64], [0.41, 1.97, 36.63], [4.52, -0.0, 35.37], [1.79, 0.0, 35.31], [0.43, 1.98, 34.0], [3.15, 1.98, 34.0], [1.79, -0.0, 32.67], [4.52, 0.0, 32.67], [3.16, 1.98, 31.32], [0.42, 1.98, 31.32], [4.51, 0.06, 30.1], [1.79, 0.01, 30.09], [0.42, 1.98, 28.6], [3.08, 1.98, 28.52], [1.75, 7.81, 27.53], [4.5, 7.88, 27.58]], "largest_force_eV_per_A": 0.032}, "run_times": ["structure search with the learned potential PET-MAD and D3 (110 atoms): 189 s on 16 vCPUs (Intel Xeon).", "r²SCAN+rVV10 potentials and edges of a bulk crystal in our DFT code (20 atoms): 10 s on 16 vCPUs (AMD EPYC).", "HSE06 band edges of a bulk crystal in our DFT code (20 atoms): 62 s on 60 vCPUs (AMD EPYC).", "r²SCAN+rVV10 relaxation of a slab in our DFT code, 4 runs (70 to 110 atoms): 119 to 4,417 s each on 16 vCPUs (AMD EPYC).", "r²SCAN+rVV10 single point of a slab in our DFT code, 3 runs (70 to 110 atoms): 112 to 2,910 s each on 16 vCPUs (AMD EPYC, Intel Xeon).", "r²SCAN+rVV10 relaxation of a slab in our DFT code, 2 runs (40 atoms): 38 to 51 s each on 16 vCPUs (AMD EPYC).", "r²SCAN+rVV10 single point of a slab in our DFT code, 2 runs (40 atoms): 37 to 44 s each on 16 vCPUs (AMD EPYC)."]}